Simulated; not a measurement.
{"material": "amorphous Si₃₂La₂₈Al₂₄Mg₁₆ oxide", "family": "silicate, aluminate and oxynitride glasses", "design": {"Al": 24, "Mg": 16, "Sr": 0, "La": 28, "Y": 0, "Sc": 0, "Ta": 0, "Ti": 0, "nitrogen": 0}, "nominal_atomic_percent": {"Si": 12.4, "La": 10.85, "Al": 9.3, "Mg": 6.2, "O": 61.24}, "method": "One small cell of this glass, which a learned potential quenched from the melt. r²SCAN in the DFT code relaxed the atoms without spin, in a cell whose volume the potential had set, and HSE06 was run on the result. A gap lies between a cell's highest filled and lowest empty levels at Γ, so tail and defect states count. The formation energy is from the elements' crystals and O₂ and N₂ molecules, with no correction. The quench is many orders of magnitude faster than any real melt's, and the glass has no hydrogen or pores, so a deposited film may be denser or lighter. This composition may crystallise or unmix when it is really melted.", "check_against_measurements": "None of these values has been checked against measurements.", "atoms_in_the_cell": {"Al": 7, "La": 9, "Mg": 5, "O": 49, "Si": 10}, "shows_crystalline_order": false, "formation_energy_ev_per_atom": -3.234, "r2scan_gap_ev": 4.505, "hse06_gap_ev": 5.588, "relaxation": {"converged": true, "steps": 7, "energy_change_ev": -0.097, "largest_force_left_ev_per_angstrom": 0.026}, "structure_from_the_learned_potential": {"cubic_cell_side_angstrom": 10.345, "positions_angstrom": {"Al": [[1.832, 4.903, 2.9], [8.467, 9.241, 4.262], [6.078, 1.646, 3.542], [3.811, 2.883, 5.493], [8.404, 8.647, 7.365], [7.516, 1.191, 8.793], [6.735, 3.32, 6.579]], "La": [[9.076, 6.144, 2.329], [2.586, 7.328, 5.024], [0.74, 0.505, 6.061], [2.942, 7.19, 0.759], [10.088, 2.323, 2.05], [0.901, 4.227, 6.291], [1.988, 0.443, 9.656], [7.758, 5.581, 8.974], [5.236, 8.782, 8.275]], "Mg": [[5.078, 0.447, 0.616], [1.147, 4.783, 10.074], [5.203, 6.179, 3.213], [7.433, 6.421, 5.499], [3.125, 1.74, 2.659]], "O": [[3.734, 2.935, 8.779], [1.069, 5.491, 4.385], [8.213, 7.517, 4.07], [3.65, 9.395, 10.274], [5.734, 1.251, 9.114], [1.253, 9.107, 8.057], [9.471, 7.56, 8.283], [9.079, 9.387, 5.904], [7.148, 7.409, 7.185], [4.915, 0.271, 2.606], [0.416, 1.737, 8.009], [1.64, 9.424, 4.31], [4.574, 8.563, 4.417], [9.796, 2.445, 5.207], [8.913, 3.934, 3.311], [5.452, 7.151, 10.049], [1.368, 6.731, 9.455], [3.583, 4.594, 5.997], [4.165, 6.955, 7.062], [6.506, 9.507, 0.249], [5.811, 8.008, 2.266], [5.132, 2.329, 6.648], [1.514, 0.494, 1.994], [5.646, 3.859, 0.164], [1.166, 6.675, 6.836], [5.932, 4.775, 7.34], [4.507, 2.347, 4.004], [5.6, 5.926, 5.07], [0.781, 2.721, 10.337], [9.682, 10.034, 3.203], [2.232, 2.298, 5.857], [8.189, 4.274, 0.638], [7.093, 2.531, 4.869], [3.792, 2.061, 0.807], [7.874, 7.174, 0.584], [6.501, 5.068, 2.406], [3.268, 6.02, 2.898], [8.188, 4.535, 5.843], [1.054, 8.186, 2.027], [3.112, 4.728, 0.19], [7.708, 2.608, 7.794], [9.95, 4.217, 8.675], [8.851, 1.672, 9.886], [6.871, 10.086, 3.914], [0.758, 5.324, 1.56], [3.656, 0.428, 7.816], [6.799, 2.351, 2.079], [1.781, 3.154, 2.902], [7.535, 9.95, 8.093]], "Si": [[0.901, 9.558, 2.844], [5.503, 9.277, 3.352], [6.787, 3.854, 1.387], [4.813, 5.602, 6.462], [8.543, 3.343, 4.748], [4.059, 3.457, 10.326], [4.562, 1.725, 8.069], [0.77, 7.536, 8.163], [6.473, 7.977, 0.692], [9.974, 2.618, 9.124]]}}, "structure_relaxed_by_dft": {"cubic_cell_side_angstrom": 10.345, "positions_angstrom": {"Al": [[1.854, 4.887, 2.905], [8.478, 9.225, 4.28], [6.075, 1.645, 3.528], [3.806, 2.891, 5.472], [8.405, 8.639, 7.366], [7.517, 1.206, 8.768], [6.717, 3.334, 6.573]], "La": [[9.06, 6.162, 2.315], [2.53, 7.33, 4.979], [0.729, 0.507, 6.106], [2.973, 7.196, 0.747], [10.149, 2.364, 2.115], [0.928, 4.224, 6.318], [1.979, 0.441, 9.694], [7.755, 5.554, 8.97], [5.239, 8.804, 8.26]], "Mg": [[5.093, 0.456, 0.596], [1.13, 4.769, 10.117], [5.213, 6.214, 3.225], [7.433, 6.424, 5.507], [3.137, 1.702, 2.645]], "O": [[3.732, 2.953, 8.772], [1.095, 5.472, 4.397], [8.206, 7.507, 4.069], [3.643, 9.398, 10.292], [5.722, 1.243, 9.089], [1.225, 9.092, 8.071], [9.463, 7.529, 8.276], [9.112, 9.367, 5.912], [7.135, 7.42, 7.186], [4.928, 0.265, 2.591], [0.435, 1.793, 8.011], [1.654, 9.482, 4.359], [4.581, 8.512, 4.347], [9.804, 2.452, 5.166], [8.884, 3.966, 3.317], [5.436, 7.153, 10.043], [1.351, 6.722, 9.475], [3.593, 4.604, 5.974], [4.171, 6.968, 7.048], [6.502, 9.505, 0.201], [5.845, 8.009, 2.231], [5.12, 2.337, 6.638], [1.528, 0.483, 2.018], [5.621, 3.862, 0.177], [1.167, 6.66, 6.845], [5.926, 4.793, 7.343], [4.512, 2.357, 3.986], [5.619, 5.913, 5.066], [0.793, 2.716, 0.018], [9.693, 9.998, 3.211], [2.234, 2.307, 5.823], [8.161, 4.253, 0.625], [7.092, 2.54, 4.86], [3.779, 2.037, 0.788], [7.877, 7.175, 0.539], [6.479, 5.088, 2.393], [3.27, 6.029, 2.89], [8.187, 4.535, 5.862], [1.121, 8.158, 2.126], [3.081, 4.7, 0.226], [7.68, 2.645, 7.799], [9.951, 4.227, 8.715], [8.866, 1.655, 9.857], [6.874, 10.072, 3.918], [0.702, 5.238, 1.606], [3.62, 0.455, 7.811], [6.767, 2.362, 2.065], [1.836, 3.139, 2.915], [7.532, 9.968, 8.049]], "Si": [[0.924, 9.56, 2.885], [5.516, 9.264, 3.323], [6.766, 3.867, 1.395], [4.817, 5.62, 6.446], [8.538, 3.364, 4.754], [4.043, 3.448, 10.33], [4.549, 1.74, 8.059], [0.761, 7.515, 8.17], [6.481, 7.979, 0.655], [9.995, 2.626, 9.159]]}}, "run_times": ["a learned potential's quench at 7 K/ps in LAMMPS, 4 melts to a run, 4 runs (397 to 400 atoms): 4,216 to 4,366 s each on 4 vCPUs (AMD EPYC).", "a learned potential's quench of 6 small cells in LAMMPS (80 atoms): 255 s on 4 vCPUs (AMD EPYC).", "r²SCAN relaxation, 6 runs (80 atoms): 41 to 71 s each on 16 vCPUs (AMD EPYC, Intel Xeon).", "r²SCAN single point, 6 runs (80 atoms): 6 to 23 s each on 16 vCPUs (AMD EPYC, Intel Xeon).", "HSE06 single point, 6 runs (80 atoms): 13 to 46 s each on 16 vCPUs (AMD EPYC, Intel Xeon)."]}